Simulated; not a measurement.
{"series": "On fluorinated α-Al₂O₃(0001), with 15.3 F per nm², one Al atom takes one PEt₃ after another", "what_changes": "their number", "about": "These values are gathered from the members' own records, and the series may have further members that aren't given here. A pair of members is compared in the methods that have both. The methods disagree on it if two put it in opposite orders, each by more than any stated margin, and it's otherwise too close to tell if one is within that margin. Signs are counted likewise. A percentage is null where the mean size is within the margin. Agreement between methods doesn't show that they're right.", "quantities": [{"quantity": "the energy of the whole removal from this site, in eV", "methods_and_checks": ["A model of a step in thermal atomic layer etching. Materials and reagents are varied systematically, so this pair needn't be a known or workable etch. Each value is the energy of its equation's right side less the left, so a large positive one is a very unfavourable step. What isn't in square brackets is a gas. Each gas is the one written molecule, though some would condense or form dimers, as those of Al and Ga do strongly. Plane-wave PAW DFT, with no zero-point terms. Learned potentials proposed the structures, r²SCAN+rVV10 converged them, and any other method is a single point on those. RPBE has no dispersion term, so can put a state that dispersion binds, as it does a large adsorbed molecule, far too high. This sort of step hasn't been checked against measurements on surfaces. With two or more ligands on the atom, one search alone can miss a far lower form. "], "members": [{"member": "1", "note": "[surface] + PEt₃ → [vacancy] + AlF₃(PEt₃). Its own record lists a doubt.", "r²SCAN+rVV10": 3.06, "HSE06-D3(BJ)": 2.82, "rev-vdW-DF2": 2.4, "RPBE": 1.09, "ωB97M-V": 3.02}, {"member": "2", "note": "[surface] + 2 PEt₃ → [vacancy] + AlF₃(PEt₃)₂. Its own record lists a doubt.", "r²SCAN+rVV10": 2.38, "HSE06-D3(BJ)": 2.18, "rev-vdW-DF2": 1.83, "RPBE": 0.9, "ωB97M-V": 2.4}], "agreement": {"margin": 0.03, "all methods but RPBE": {"on_each_member's_sign": {"agree": 2, "disagree": 0}, "on_each_pair's_order": {"agree": 1, "disagree": 0}}, "all methods": {"on_each_member's_sign": {"agree": 2, "disagree": 0}, "on_each_pair's_order": {"agree": 1, "disagree": 0}}, "HSE06-D3(BJ) against r²SCAN+rVV10": {"on_each_member's_sign": {"agree": 2, "disagree": 0}, "on_each_pair's_order": {"agree": 1, "disagree": 0}, "mean_difference": -0.22, "mean_absolute_difference_as_percent_of_the_mean_size": 8.1, "mean_absolute_difference_in_changes_between_members_as_percent_of_their_mean_size": 5.9}, "rev-vdW-DF2 against r²SCAN+rVV10": {"on_each_member's_sign": {"agree": 2, "disagree": 0}, "on_each_pair's_order": {"agree": 1, "disagree": 0}, "mean_difference": -0.605, "mean_absolute_difference_as_percent_of_the_mean_size": 22.2, "mean_absolute_difference_in_changes_between_members_as_percent_of_their_mean_size": 16.2}, "ωB97M-V against r²SCAN+rVV10": {"on_each_member's_sign": {"agree": 2, "disagree": 0}, "on_each_pair's_order": {"agree": 1, "disagree": 0}, "mean_difference": -0.01, "mean_absolute_difference_as_percent_of_the_mean_size": 1.1, "mean_absolute_difference_in_changes_between_members_as_percent_of_their_mean_size": 8.8}, "RPBE against r²SCAN+rVV10": {"on_each_member's_sign": {"agree": 2, "disagree": 0}, "on_each_pair's_order": {"agree": 1, "disagree": 0}, "mean_difference": -1.73, "mean_absolute_difference_as_percent_of_the_mean_size": 63.4, "mean_absolute_difference_in_changes_between_members_as_percent_of_their_mean_size": 72.1}}}]}